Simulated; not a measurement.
{"material": "Cmcm TiSi₂(010) on P2₁/m Bi₂In₄S₉(100)", "family": "metals on semiconductors and insulators", "design": {"substrate": "Bi2In4S9", "film": "TiSi2 Cmcm", "fit": 1}, "method": "One abrupt interface between two stoichiometric slabs in vacuum, at 0 K, with the film strained to the substrate. Indices are on the axes of each space group's standard setting. Each crystal was relaxed beforehand in r²SCAN+rVV10 in VASP. The learned potential PET-MAD ranked its faces and endings, and with D3 chose the arrangement, and but for magnetic metals and some other magnets set the film's thinning and inner displacements and each slab's far face, which DFT holds as they are. r²SCAN+rVV10 in our DFT code (PAW, 480 eV, dipole correction) relaxed up to 6 Å on each side of the interface, and the same atoms of each slab alone, for up to three pairs of endings. The values are those of the pair with the highest work of separation less the cost of its two cuts, which is the potential's less what the bare slabs gain in DFT. Band edges are those of the unstrained bulk crystals in HSE06, plus any spin–orbit shift from r²SCAN in VASP, lined up by the atoms' potentials in each slab's middle, and followed to the interface along any field there.", "check_against_measurements": {"summary": "The barriers were compared with published measurements on 249 pairs, whatever face was measured and with a pair's two barriers related by its measured gap, and were 0.45 eV off for electrons and 0.53 for holes (root mean square), with the largest misses on wide gaps. Their differences between two substrates under one metal beat predicting none, though for electrons only narrowly without the gaps of over 5 eV, but those between two metals on one substrate didn't: they were 0.44 eV off against 0.38, though 70% of those measured at 0.2 eV or more had the right sign. The works were compared with those of 62 pairs, mostly from liquid drops on ceramics or glass and then raised by 28% (the median by which the solid metals' calculated surface energies exceed their liquids' measured surface tensions), and were 0.76 J/m² too high on average, most of all on nitrides, SiC and diamond, and their differences were worse than predicting none (1.04 against 0.54 J/m²). The dipole is unchecked. Where two metals' barriers were calculated to differ by 0.65 eV or more, the measured difference was typically a third of that, so a ranking of metals is the calculation's, and may not hold in real contacts. The 25 electron barriers that were calculated at 0.6 eV or less, with 1.5 eV or more for holes, were 0.5 eV too low on average. About a fifth of the library was added after this comparison: most of its magnets, ordered alloys and semimetals, every crystal of over 24 atoms, and those with Pr, Nd or a noble gas. Eleven electron barriers with those metals, seven of them Cr's, were then 0.77 eV off, or 0.43 without Cr on BN, which was 2.2 eV too low. Three more were stopped unfinished.", "properties": {"electron barrier": {"bar": "missed, with an error in a change of substrate of 0.63 eV, against a bar of 0.40 and 1.31 for predicting no change", "least_change_taken_as_resolved": "0.65 eV"}, "hole barrier": {"bar": "missed, with an error in a change of substrate of 0.80 eV, against a bar of 0.40 and 1.71 for predicting no change", "least_change_taken_as_resolved": "0.8 eV"}}, "failed": {"a barrier's change between two metals on one substrate": "an error of 0.44 eV, against a bar of 0.40 and 0.38 for predicting no change", "work of separation": "an error in a change of 1.04 J/m², against a bar of 0.45 and 0.54 for predicting no change"}}, "warnings": ["Only those faces of Bi₂In₄S₉ that have small cells were tried, so it may have one of lower energy.", "Nothing tests whether the two crystals would react, or whether this interface could be grown. Other faces, endings or oxygen contents can give very different values."], "caution": "Some of these results are doubtful; see the notes after them.", "substrate": {"formula": "Bi2In4S9", "space_group": "P2_1/m", "lattice_lengths_A": [11.127, 3.925, 16.244], "face": "(100)", "cells_in_the_ending": 1, "outer_planes_before_relaxing": "S₂, In₂ at 1.4 Å, S at 2.4 Å, S at 2.9 Å", "hse06_gap_eV": 2.3, "r2scan_rvv10_gap_without_spin_orbit_coupling_eV": 2.06, "spin_orbit_coupling_included": true, "bare_ionisation_energy_eV": 7.44, "bare_electron_affinity_eV": 5.14}, "film": {"formula": "TiSi2", "space_group": "Cmcm", "lattice_lengths_A": [3.522, 13.501, 3.563], "face": "(010)", "cells_in_the_ending": 1, "outer_planes_before_relaxing": "Ti, Si at 0.6 Å, Si at 2.2 Å, Ti at 2.8 Å", "note": "The lattice lengths are the unstrained crystal's, and the bare levels the strained film's.", "bare_work_function_eV": 3.67}, "fit": "10 cells of TiSi₂(010) on 2 of Bi₂In₄S₉(100), with [20-1] along [010], in 127.5 Å² and 240 atoms; the film is strained by +2.2% and −0.7% in the plane and −0.2% along its normal", "values": {"electron_barrier_eV": 0.2, "hole_barrier_eV": 2.1, "work_of_separation_J_per_m2": 1.22, "shortest_distance_across_A": 2.26, "interface_dipole_eV": -1.67}, "standard_errors": {}, "definitions": {"electron_barrier_eV": "The substrate's conduction edge less the Fermi level.", "hole_barrier_eV": "The Fermi level less the substrate's valence edge.", "work_of_separation_J_per_m2": "The energy to part the interface into two relaxed slabs, with the film still strained.", "shortest_distance_across_A": "The shortest distance between an atom of the substrate and one of the film.", "interface_dipole_eV": "How far joining raises the film's levels against the substrate's, from where a common vacuum level puts them."}, "search": ["the learned potential PET-MAD, with D3's dispersion, relaxed 30 placings of 3 pairs of endings, and has a work of separation of 1.24 J/m² for this one", "Bi₂In₄S₉ ends, before relaxing and in one cell of its face, in S₂, In₂ at 1.4 Å, S at 2.4 Å, S at 2.9 Å", "TiSi₂ ends, before relaxing and in one cell of its face, in Ti, Si at 0.6 Å, Si at 2.2 Å, Ti at 2.8 Å"], "other_endings": ["in the same DFT with TiSi₂ ending in Si, Ti at 0.6 Å, Si₂ at 2.6 Å, which ranks 0.58 J/m² behind: electron barrier −0.21 eV, hole barrier 2.52 eV, dipole −0.66 eV and work of separation 0.52 J/m² (its joined cell's furthest atom, of In, moved 1.81 Å; less sure, for charge in r²SCAN's own bands, a negative barrier and a rearranged joined cell)", "in the same DFT with TiSi₂ ending in Si₂, Ti at 2.0 Å, Si at 2.6 Å, which ranks 0.73 J/m² behind: electron barrier −0.06 eV, hole barrier 2.37 eV, dipole +0.22 eV and work of separation 0.49 J/m² (its joined cell's furthest atom, of In, moved 1.52 Å; less sure, for charge in r²SCAN's own bands, a negative barrier and a rearranged joined cell)"], "bonding": "shortest distance across 2.26 Å (Ti–S, the film's atom first); contacts within 1.17 times their covalent radii and 0.7 Å of both atoms' shortest: Ti–S 7.1 per nm² at 2.26–2.60 Å, Ti–In 1.6 per nm² at 2.81–2.89 Å", "structure": {"cell_A": [[7.85, 0.0, 0.0], [0.0, 16.244, 0.0], [0.0, 0.0, 50.4]], "symbols": "S S In In S S S In S In Bi Bi S S S S S S Bi Bi In S In S S S S S In In In In S S S S S In S In Bi Bi S S S S S S Bi Bi In S In S S S In In S S S S In In S S S In S In Bi Bi S S S S S S Bi Bi In S In S S S S S In In In In S S S S S In S In Bi Bi S S S S S S Bi Bi In S In S S S In In S S Si Si Ti Si Si Ti Si Si Ti Si Si Ti Si Si Ti Si Si Ti Si Si Ti Si Si Ti Si Si Ti Si Si Ti Si Si Ti Si Si Ti Si Si Ti Si Si Ti Si Si Ti Si Si Ti Si Si Ti Si Si Ti Si Si Ti Si Si Ti Si Si Ti Si Si Ti Si Si Ti Si Si Ti Si Si Ti Si Si Ti Si Si Ti Si Si Ti Si Si Ti Si Si Ti Si Si Ti Si Si Ti Si Si Ti Si Si Ti Si Si Ti Si Si Ti Si Si Ti Si Si Ti Si Si Ti Si Si Ti", "substrate_atoms": 120, "positions_from_the_learned_potential_A": [[0.95, 9.26, 7.16], [2.93, 5.55, 6.82], [0.97, 4.95, 8.23], [2.91, 7.96, 7.79], [0.97, 2.6, 8.94], [0.97, 6.98, 9.67], [2.94, 15.95, 10.55], [2.93, 2.28, 10.57], [2.95, 4.43, 11.9], [0.99, 6.02, 11.99], [0.98, 10.2, 12.1], [0.98, 15.54, 12.36], [2.95, 7.96, 12.49], [2.94, 11.99, 12.44], [0.98, 1.85, 12.57], [2.94, 16.07, 14.54], [0.98, 5.82, 14.62], [0.98, 9.95, 14.67], [2.94, 2.41, 14.72], [2.94, 7.59, 15.06], [2.94, 11.81, 15.11], [0.98, 13.41, 15.22], [0.98, 15.57, 16.51], [0.98, 1.92, 16.53], [2.94, 11.23, 17.63], [0.98, 7.91, 17.68], [2.94, 4.73, 17.71], [2.94, 15.4, 18.15], [0.98, 3.85, 18.94], [0.98, 10.1, 19.02], [2.94, 6.98, 19.18], [2.94, 13.23, 19.26], [0.98, 1.67, 20.06], [0.98, 12.35, 20.49], [2.94, 9.16, 20.52], [0.98, 5.84, 20.57], [2.94, 15.15, 21.67], [2.94, 1.51, 21.7], [2.94, 3.66, 22.98], [0.98, 5.27, 23.09], [0.98, 9.49, 23.14], [0.98, 14.67, 23.48], [2.94, 7.13, 23.53], [2.94, 11.26, 23.59], [0.98, 1.01, 23.66], [2.91, 15.31, 25.9], [0.98, 5.03, 25.78], [1.02, 9.07, 25.69], [2.92, 1.7, 25.79], [2.94, 6.79, 26.14], [3.03, 10.86, 26.13], [0.96, 12.62, 26.96], [0.89, 15.34, 27.79], [0.96, 1.62, 27.66], [2.76, 9.74, 28.44], [2.85, 14.89, 29.55], [0.91, 8.47, 30.03], [2.55, 12.34, 29.01], [0.67, 11.83, 30.59], [2.79, 6.55, 29.84], [4.88, 9.26, 7.16], [6.85, 5.55, 6.82], [4.89, 4.95, 8.23], [6.84, 7.96, 7.79], [4.9, 2.6, 8.94], [4.9, 6.98, 9.67], [6.87, 15.95, 10.55], [6.86, 2.28, 10.57], [6.87, 4.43, 11.9], [4.91, 6.02, 11.99], [4.91, 10.2, 12.1], [4.91, 15.54, 12.36], [6.87, 7.96, 12.49], [6.87, 11.99, 12.44], [4.91, 1.85, 12.57], [6.87, 16.07, 14.54], [4.91, 5.82, 14.62], [4.91, 9.95, 14.67], [6.87, 2.41, 14.72], [6.87, 7.59, 15.06], [6.87, 11.81, 15.11], [4.91, 13.41, 15.22], [4.91, 15.57, 16.51], [4.91, 1.92, 16.53], [6.87, 11.23, 17.63], [4.91, 7.91, 17.68], [6.87, 4.73, 17.71], [6.87, 15.4, 18.15], [4.91, 3.85, 18.94], [4.91, 10.1, 19.02], [6.87, 6.98, 19.18], [6.87, 13.23, 19.26], [4.91, 1.67, 20.06], [4.91, 12.35, 20.49], [6.87, 9.16, 20.52], [4.91, 5.84, 20.57], [6.87, 15.15, 21.67], [6.87, 1.51, 21.7], [6.87, 3.66, 22.98], [4.91, 5.27, 23.09], [4.91, 9.49, 23.14], [4.91, 14.67, 23.48], [6.87, 7.13, 23.53], [6.87, 11.26, 23.59], [4.91, 1.01, 23.66], [6.85, 15.33, 25.84], [4.91, 5.03, 25.79], [4.89, 9.02, 25.7], [6.83, 1.71, 25.78], [6.87, 6.8, 26.12], [6.87, 10.76, 26.07], [4.99, 12.57, 26.76], [4.85, 15.25, 27.78], [4.88, 1.57, 27.67], [6.86, 9.66, 28.35], [6.78, 14.86, 29.5], [4.77, 9.13, 29.9], [6.74, 12.27, 28.81], [4.69, 11.93, 30.17], [6.88, 6.64, 30.32], [3.67, 5.18, 43.58], [6.02, 4.38, 43.56], [5.24, 6.0, 41.55], [4.46, 3.56, 41.06], [6.81, 6.81, 39.46], [6.03, 4.37, 38.85], [5.24, 5.99, 36.9], [4.46, 3.55, 36.85], [3.66, 5.18, 34.92], [6.01, 4.32, 34.24], [5.14, 5.96, 32.72], [7.52, 5.32, 32.17], [3.67, 13.3, 43.58], [6.02, 12.5, 43.56], [5.24, 14.12, 41.55], [4.46, 11.68, 41.06], [6.81, 14.93, 39.46], [6.03, 12.49, 38.85], [5.25, 14.13, 36.9], [4.46, 11.69, 36.88], [3.69, 13.34, 34.95], [6.05, 12.51, 34.36], [5.26, 14.11, 32.67], [7.66, 13.29, 32.3], [5.24, 10.06, 43.58], [7.59, 9.25, 43.56], [6.81, 10.87, 41.55], [6.03, 8.43, 41.06], [0.53, 11.68, 39.46], [7.6, 9.25, 38.85], [6.81, 10.88, 36.92], [6.03, 8.42, 36.87], [5.23, 10.03, 34.94], [7.58, 9.24, 34.4], [6.76, 10.81, 32.8], [1.28, 10.14, 32.34], [6.81, 6.81, 43.58], [1.31, 6.0, 43.56], [0.53, 7.62, 41.55], [7.6, 5.19, 41.06], [2.1, 8.43, 39.46], [1.32, 6.0, 38.85], [0.53, 7.61, 36.91], [7.6, 5.18, 36.86], [6.8, 6.78, 34.91], [1.32, 5.96, 34.29], [0.57, 7.67, 32.84], [2.86, 6.81, 32.09], [5.24, 1.93, 43.58], [7.59, 1.13, 43.56], [6.81, 2.75, 41.55], [6.03, 0.31, 41.06], [0.53, 3.56, 39.46], [7.6, 1.12, 38.85], [6.81, 2.75, 36.89], [6.03, 0.32, 36.85], [5.25, 1.92, 34.89], [7.6, 1.14, 34.18], [6.81, 2.76, 32.48], [1.34, 1.95, 32.27], [6.81, 14.93, 43.58], [1.31, 14.12, 43.56], [0.53, 15.74, 41.55], [7.6, 13.31, 41.06], [2.1, 0.31, 39.46], [1.32, 14.12, 38.85], [0.54, 15.76, 36.89], [7.61, 13.32, 36.87], [6.83, 14.95, 34.91], [1.35, 14.18, 34.32], [0.6, 15.75, 32.57], [2.93, 14.94, 32.13], [0.53, 11.68, 43.58], [2.88, 10.87, 43.56], [2.1, 12.49, 41.55], [1.32, 10.06, 41.06], [3.67, 13.31, 39.46], [2.89, 10.87, 38.85], [2.11, 12.5, 36.92], [1.31, 10.06, 36.88], [0.54, 11.7, 34.94], [2.89, 10.86, 34.38], [2.19, 12.56, 32.82], [4.48, 11.67, 32.41], [2.1, 8.43, 43.58], [4.45, 7.62, 43.56], [3.67, 9.24, 41.55], [2.89, 6.81, 41.06], [5.24, 10.06, 39.46], [4.46, 7.62, 38.85], [3.67, 9.24, 36.92], [2.89, 6.8, 36.87], [2.09, 8.42, 34.94], [4.43, 7.61, 34.31], [3.64, 9.23, 32.7], [6.04, 8.31, 32.23], [0.53, 3.56, 43.58], [2.88, 2.75, 43.56], [2.1, 4.37, 41.55], [1.32, 1.94, 41.06], [3.67, 5.18, 39.46], [2.89, 2.75, 38.85], [2.1, 4.36, 36.89], [1.32, 1.94, 36.85], [0.53, 3.56, 34.89], [2.9, 2.74, 34.2], [2.05, 4.38, 32.56], [4.42, 3.55, 32.27], [2.1, 0.31, 43.58], [4.45, 15.75, 43.56], [3.67, 1.12, 41.55], [2.89, 14.93, 41.06], [5.24, 1.94, 39.46], [4.46, 15.74, 38.85], [3.67, 1.13, 36.89], [2.89, 14.95, 36.86], [2.12, 0.33, 34.9], [4.47, 15.78, 34.2], [3.71, 1.12, 32.47], [6.09, 0.26, 32.19]], "relaxed_positions_A": [[0.95, 9.26, 7.16], [2.93, 5.55, 6.82], [0.97, 4.95, 8.23], [2.91, 7.96, 7.79], [0.97, 2.6, 8.94], [0.97, 6.98, 9.67], [2.94, 15.95, 10.55], [2.93, 2.28, 10.57], [2.95, 4.43, 11.9], [0.99, 6.02, 11.99], [0.98, 10.2, 12.1], [0.98, 15.54, 12.36], [2.95, 7.96, 12.49], [2.94, 11.99, 12.44], [0.98, 1.85, 12.57], [2.94, 16.07, 14.54], [0.98, 5.82, 14.62], [0.98, 9.95, 14.67], [2.94, 2.41, 14.72], [2.94, 7.59, 15.06], [2.94, 11.81, 15.11], [0.98, 13.41, 15.22], [0.98, 15.57, 16.51], [0.98, 1.92, 16.53], [2.94, 11.23, 17.63], [0.98, 7.91, 17.68], [2.94, 4.73, 17.71], [2.94, 15.4, 18.15], [0.98, 3.85, 18.94], [0.98, 10.1, 19.02], [2.94, 6.98, 19.18], [2.94, 13.23, 19.26], [0.98, 1.67, 20.06], [0.98, 12.35, 20.49], [2.94, 9.16, 20.52], [0.98, 5.84, 20.57], [2.94, 15.15, 21.67], [2.94, 1.51, 21.7], [2.94, 3.66, 22.98], [0.98, 5.27, 23.09], [0.98, 9.49, 23.14], [0.98, 14.67, 23.48], [2.94, 7.13, 23.53], [2.94, 11.26, 23.59], [0.98, 1.01, 23.66], [2.85, 15.33, 25.93], [1.01, 4.98, 25.75], [1.04, 9.0, 25.66], [2.82, 1.7, 25.85], [2.99, 6.76, 26.13], [3.2, 10.81, 26.17], [1.32, 12.41, 26.72], [0.73, 15.13, 27.74], [0.87, 1.48, 27.69], [2.86, 9.68, 28.51], [2.56, 14.89, 29.78], [0.85, 8.49, 30.01], [2.41, 12.27, 29.13], [0.38, 11.78, 30.45], [2.49, 6.45, 29.86], [4.88, 9.26, 7.16], [6.85, 5.55, 6.82], [4.89, 4.95, 8.23], [6.84, 7.96, 7.79], [4.9, 2.6, 8.94], [4.9, 6.98, 9.67], [6.87, 15.95, 10.55], [6.86, 2.28, 10.57], [6.87, 4.43, 11.9], [4.91, 6.02, 11.99], [4.91, 10.2, 12.1], [4.91, 15.54, 12.36], [6.87, 7.96, 12.49], [6.87, 11.99, 12.44], [4.91, 1.85, 12.57], [6.87, 16.07, 14.54], [4.91, 5.82, 14.62], [4.91, 9.95, 14.67], [6.87, 2.41, 14.72], [6.87, 7.59, 15.06], [6.87, 11.81, 15.11], [4.91, 13.41, 15.22], [4.91, 15.57, 16.51], [4.91, 1.92, 16.53], [6.87, 11.23, 17.63], [4.91, 7.91, 17.68], [6.87, 4.73, 17.71], [6.87, 15.4, 18.15], [4.91, 3.85, 18.94], [4.91, 10.1, 19.02], [6.87, 6.98, 19.18], [6.87, 13.23, 19.26], [4.91, 1.67, 20.06], [4.91, 12.35, 20.49], [6.87, 9.16, 20.52], [4.91, 5.84, 20.57], [6.87, 15.15, 21.67], [6.87, 1.51, 21.7], [6.87, 3.66, 22.98], [4.91, 5.27, 23.09], [4.91, 9.49, 23.14], [4.91, 14.67, 23.48], [6.87, 7.13, 23.53], [6.87, 11.26, 23.59], [4.91, 1.01, 23.66], [6.83, 15.29, 25.6], [4.92, 5.0, 25.75], [4.93, 8.94, 25.67], [6.79, 1.66, 25.77], [6.92, 6.82, 26.13], [7.11, 10.86, 26.27], [5.18, 12.42, 26.49], [4.53, 15.5, 28.06], [4.83, 1.76, 27.66], [6.92, 9.26, 28.26], [6.97, 15.26, 30.62], [4.97, 9.42, 29.89], [6.38, 13.5, 28.64], [4.76, 12.06, 30.03], [6.7, 6.65, 30.42], [3.65, 5.2, 43.66], [6.0, 4.4, 43.64], [5.22, 6.01, 41.63], [4.44, 3.58, 41.14], [6.79, 6.83, 39.54], [6.01, 4.39, 38.92], [5.23, 6.01, 36.96], [4.45, 3.58, 36.94], [3.65, 5.21, 34.97], [6.01, 4.35, 34.32], [5.15, 5.96, 32.78], [7.53, 5.33, 32.2], [3.65, 13.32, 43.66], [6.0, 12.52, 43.64], [5.22, 14.14, 41.63], [4.44, 11.7, 41.14], [6.79, 14.95, 39.54], [6.01, 12.51, 38.92], [5.22, 14.15, 36.97], [4.44, 11.7, 36.95], [3.64, 13.34, 34.99], [6.0, 12.5, 34.4], [5.17, 14.13, 32.86], [7.55, 13.35, 32.23], [5.22, 10.07, 43.66], [7.57, 9.27, 43.64], [6.79, 10.89, 41.63], [6.01, 8.45, 41.14], [0.51, 11.7, 39.54], [7.58, 9.26, 38.92], [6.79, 10.89, 36.96], [6.01, 8.44, 36.94], [5.21, 10.05, 34.97], [7.57, 9.27, 34.4], [6.73, 10.85, 32.83], [1.26, 10.18, 32.31], [6.79, 6.83, 43.66], [1.3, 6.02, 43.64], [0.51, 7.64, 41.63], [7.58, 5.2, 41.14], [2.08, 8.45, 39.54], [1.3, 6.02, 38.92], [0.52, 7.63, 36.96], [7.58, 5.2, 36.94], [6.78, 6.82, 34.95], [1.32, 6.0, 34.35], [0.59, 7.69, 32.88], [2.84, 6.82, 32.07], [5.22, 1.95, 43.66], [7.57, 1.15, 43.64], [6.79, 2.77, 41.63], [6.01, 0.33, 41.14], [0.51, 3.58, 39.54], [7.58, 1.14, 38.92], [6.8, 2.77, 36.96], [6.01, 0.34, 36.94], [5.24, 1.94, 34.98], [7.59, 1.2, 34.33], [6.79, 2.8, 32.57], [1.31, 1.97, 32.4], [6.79, 14.95, 43.66], [1.3, 14.14, 43.64], [0.51, 15.76, 41.63], [7.58, 13.33, 41.14], [2.08, 0.33, 39.54], [1.3, 14.14, 38.92], [0.51, 15.77, 36.97], [7.58, 13.34, 36.94], [6.8, 14.96, 34.97], [1.31, 14.18, 34.37], [0.57, 15.81, 32.8], [2.85, 14.97, 32.15], [0.51, 11.7, 43.66], [2.86, 10.89, 43.64], [2.08, 12.51, 41.63], [1.3, 10.08, 41.14], [3.65, 13.32, 39.54], [2.87, 10.89, 38.92], [2.08, 12.51, 36.97], [1.3, 10.08, 36.94], [0.51, 11.72, 34.97], [2.87, 10.88, 34.33], [2.11, 12.59, 32.79], [4.43, 11.74, 32.35], [2.08, 8.45, 43.66], [4.43, 7.64, 43.64], [3.65, 9.26, 41.63], [2.87, 6.83, 41.14], [5.22, 10.08, 39.54], [4.44, 7.64, 38.92], [3.65, 9.26, 36.97], [2.88, 6.82, 36.94], [2.09, 8.45, 34.98], [4.4, 7.65, 34.27], [3.65, 9.28, 32.61], [6.09, 8.34, 32.23], [0.51, 3.58, 43.66], [2.86, 2.77, 43.64], [2.08, 4.39, 41.63], [1.3, 1.96, 41.14], [3.65, 5.2, 39.54], [2.87, 2.77, 38.92], [2.09, 4.38, 36.96], [1.3, 1.96, 36.95], [0.51, 3.61, 34.98], [2.88, 2.76, 34.32], [2.05, 4.39, 32.7], [4.41, 3.56, 32.38], [2.08, 0.33, 43.66], [4.43, 15.77, 43.64], [3.65, 1.14, 41.63], [2.87, 14.95, 41.14], [5.22, 1.95, 39.54], [4.44, 15.76, 38.92], [3.65, 1.15, 36.96], [2.87, 14.96, 36.95], [2.08, 0.34, 34.99], [4.4, 15.8, 34.34], [3.66, 1.14, 32.61], [6.05, 0.31, 32.32]], "largest_force_eV_per_A": 0.045}, "notes_on_the_results": {"known_limit": "An outer plane is only partly filled on Bi₂In₄S₉(100) (which keeps S₂ of a plane of S₃). Such a face's bare levels may be far from a real surface's, and so may the line-up where the crystals hardly bond. The crystals have begun to react or mix, which the values include, where atoms have lost at least half of their shortest bonds to their own crystal and are bonded to the other: 2 S of Bi₂In₄S₉ (from In to Ti). Against measurements of liquid metals on crystals with a gap, this method's works of separation did worse than predicting no change. They are those of ideal, clean faces, and can be many times the measured ones, above all on diamond, SiC and nitrides. Bi₂In₄S₉'s gap here, which adds spin–orbit shifts from r²SCAN in VASP to HSE06's edges at a set of k-points, is probably wider than HSE06's own. ", "warnings": ["The joined cell has rearranged, moving an atom of S in Bi₂In₄S₉ by 2.6 Å, and another search could end elsewhere."]}, "run_times": ["structure search with the learned potential PET-MAD and D3 (240 atoms): 654 s on 16 vCPUs (AMD EPYC).", "r²SCAN+rVV10 potentials and edges of a bulk crystal in our DFT code (30 atoms): 28 s on 16 vCPUs (AMD EPYC).", "HSE06 band edges of a bulk crystal in our DFT code (30 atoms): 12 s on 60 vCPUs (AMD EPYC).", "r²SCAN+rVV10 relaxation of a slab in our DFT code, 7 runs (120 to 240 atoms): 56 to 2,694 s each on 16 vCPUs (AMD EPYC, Intel Xeon).", "r²SCAN+rVV10 single point of a slab in our DFT code, 3 runs (240 atoms): 249 to 293 s each on 60 vCPUs (AMD EPYC).", "r²SCAN+rVV10 single point of a slab in our DFT code, 4 runs (120 atoms): 30 to 187 s each on 16 vCPUs (AMD EPYC, Intel Xeon)."]}